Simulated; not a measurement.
{"formula": "Ga4B6O15", "space_group": "R3", "property": "dielectric response", "method": {"name": "r²SCAN perturbation theory, at 0 K", "program": "dft", "known_error": "In our tests against measurements, in r²SCAN, electronic permittivities of main-group and closed-shell compounds were typically 4% too high (65 crystals), and static ones under 20 were 4% off (85, mostly measured at room temperature)."}, "notes": ["The indices and the reflectance, at normal incidence, hold well below the gap and above the vibrations, and the polarisability is by Clausius and Mossotti's relation. A single permittivity is a mean over directions, and the single index and the reflectance follow from the mean electronic permittivity. The principal indices are listed lowest first, and the birefringence is their spread.", "Tensors have x along a and y in the plane of a and b, and a Born tensor is that of the atom at its site's listed position, with a row for each direction of the field. An element's sites are numbered in the structure's order.", "The listed frequencies are harmonic, at Γ and transverse, with each degenerate set given once. Stability away from Γ wasn't calculated.", "The static permittivity is for a cell that keeps its shape, so it leaves out any part from a piezoelectric strain.", "The remaining notes are on the crystal's structure and ground state.", "The gap in r²SCAN is typically 20 to 30% too narrow, by our tests."], "structure": {"cell": {"a": 11.854, "c": 6.572}, "sites": [["Ga", "3a", 0, 0, 0], ["Ga", "9b", 0.0283, 0.7707, 0.0593], ["B", "9b", 0.1832, 0.0448, 0.3174], ["B", "9b", 0.1953, 0.725, 0.3241], ["O", "9b", 0.0538, 0.1528, 0.1888], ["O", "9b", 0.0717, 0.6842, 0.2629], ["O", "9b", 0.1542, 0.1201, 0.8558], ["O", "9b", 0.1614, 0.0337, 0.5264], ["O", "9b", 0.1779, 0.7968, 0.9006]], "relaxed_in": "r²SCAN", "starting_structure": "a guess, made by putting other elements into another crystal's structure, and relaxing or resizing it with learned potentials"}, "values": {"static_permittivity": 6.24, "electronic_permittivity": 2.78, "ionic_permittivity": 3.47, "refractive_index": 1.67, "principal_refractive_indices": [1.645, 1.645, 1.707], "birefringence": 0.062, "reflectance_below_the_gap": 0.062, "electronic_polarisability_Å3_per_formula_unit": 23.7, "static_permittivity_tensor": [[5.98, 0, 0], [0, 5.98, 0], [0, 0, 6.77]], "electronic_permittivity_tensor": [[2.71, 0, 0], [0, 2.71, 0], [0, 0, 2.91]], "born_charges_e": [{"site": "Ga1", "mean": 3.19, "tensor": [[3.12, -0.19, 0], [0.19, 3.12, 0], [0, 0, 3.33]]}, {"site": "Ga2", "mean": 3.21, "tensor": [[3.05, -0.36, -0.18], [-0.49, 3.3, 0.29], [-0.08, -0.03, 3.28]]}, {"site": "B1", "mean": 2.29, "tensor": [[1.27, 0.66, 0.01], [0.88, 2.76, 0.47], [0, 0.29, 2.84]]}, {"site": "B2", "mean": 2.29, "tensor": [[2.58, 0.5, 0.37], [0.32, 1.21, -0.51], [0.04, -0.64, 3.09]]}, {"site": "O1", "mean": -1.9, "tensor": [[-2.36, -0.24, 0.85], [-0.49, -1.52, 0.18], [0.75, -0.03, -1.81]]}, {"site": "O2", "mean": -1.77, "tensor": [[-2.48, -0.46, -0.32], [-0.18, -1.16, 0.14], [-0.24, 0.3, -1.66]]}, {"site": "O3", "mean": -1.83, "tensor": [[-1.18, -0.35, 0.53], [-0.42, -1.61, 0.19], [0.53, 0.04, -2.7]]}, {"site": "O4", "mean": -1.61, "tensor": [[-0.69, -0.08, 0.18], [-0.11, -1.57, -0.52], [0.3, -0.56, -2.56]]}, {"site": "O5", "mean": -1.75, "tensor": [[-2.49, -0.14, -0.21], [-0.11, -1.18, -0.23], [-0.1, -0.3, -1.59]]}], "infrared_active_frequencies_cm-1": [144, 150, 156, 169, 177, 211, 223, 238, 242, 256, 278, 281, 286, 307, 320, 328, 349, 359, 383, 384, 402, 449, 490, 493, 526, 537, 584, 586, 654, 659, 669, 679, 705, 726, 728, 740, 887, 889, 996, 1023, 1217, 1218, 1231, 1248, 1322, 1341, 1356, 1393], "permittivity_that_each_adds": [0.12, 0.04, 0.03, 0.1, 0.0, 0.06, 0.01, 0.04, 0.04, 0.01, 0.56, 0.0, 0.36, 0.05, 0.01, 0.08, 0.07, 0.53, 0.23, 0.01, 0.0, 0.01, 0.04, 0.05, 0.0, 0.02, 0.01, 0.0, 0.0, 0.09, 0.01, 0.07, 0.09, 0.0, 0.05, 0.01, 0.0, 0.0, 0.06, 0.0, 0.07, 0.04, 0.17, 0.16, 0.01, 0.1, 0.03, 0.01], "other_optical_frequencies_cm-1": [], "highest_polar_longitudinal_frequency_cm-1": 1462}, "ground_state": {"method": "r²SCAN", "program": "dft", "energy_above_hull_meV_per_atom": 29, "magnetic_order": "none"}, "notes_on_the_results": {"notes": ["Of the 3.47 that the ions add to the mean permittivity, 0.56 comes from the vibration at 278 cm⁻¹ (kinetic energy 71% O and 22% Ga), 0.53 from that at 359 cm⁻¹ (63% O and 30% Ga) and 0.36 from that at 286 cm⁻¹ (70% O and 22% Ga). The lowest vibration that adds 0.1 or more is at 144 cm⁻¹ (62% Ga and 31% O), and adds 0.12. The polar vibrations' mean frequency, weighted by what each adds and taken over inverse squares, is 309 cm⁻¹.", "The lowest optical vibration's kinetic energy is 62% Ga and 31% O, and the highest one's 70% B and 30% O."]}, "run_times": {"this_property": ["r²SCAN DFPT Γ-point phonons, permittivity and Born charges with their ground state (25 atoms, 32 k-points, further k-points of its own for the field's response): 28 s on 16 vCPUs (AMD EPYC)."]}}